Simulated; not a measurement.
{"formula": "La3AgN", "space_group": "Pnma", "property": "orbital make-up of the electronic states", "method": {"name": "r²SCAN+rVV10, with Löwdin's projections of the states", "program": "our DFT code", "known_error": "In our tests on 61 crystals, our DFT code and VASP agreed within 0.05 eV on a centre and 1 point on a share nine times in ten, but another choice of orbitals often changes a share by 10 to 60% of itself, and typically moves a centre by 0.1 eV, or by 0.3 for an early metal's d and 0.7 for a metal's p."}, "notes": ["Our DFT code projects the states on free atoms' orbitals, made orthogonal by Löwdin's method, and our own script averages over energy, so counts and shares are approximate.", "A shell's centre is the mean energy of the middle 80% of its filled states, over all its element's atoms, and its marks are the means around their 10% and 90% points. Its count includes its share of the bonds, so a formally empty shell has one too.", "What a shell has below the lowest energy that is counted, as in the 2s bands of N, O and F, is left out, so its count can be short.", "Energies are from the Fermi level, and states are counted down to −12 eV. A shell may have gaps between its marks, so its centre is a mean and needn't be a level. Weight in a distant band can pull a mark far out, and the centre too.", "Densities of states are of both spins, and are converged to about 5%, except beside narrow peaks and in dips. Those at the Fermi level are averaged over about 0.1 eV, so beside a steep edge they take in its tail.", "The rest of the states lies in shells that aren't named, such as most elements' outer s, or in no orbital, as between the atoms. Most metals' empty p shells aren't projected on, so their neighbours' counts and shares take in part of that weight.", "The d shell of La is wide enough to take in part of the neighbours' states, so its weight in the filled states and at the Fermi level can be too high.", "The f shell of La is empty in the free atom, so its count is mixed in from other states, and its weight in the filled states and at the Fermi level depends much on the projection."], "caution": "The crystal's structure or ground state is in some doubt; see the notes after the results.", "values": {"filled_shells": {"La 5d": {"electrons_per_atom": 2.0, "centre_eV": -1.6, "lower_mark_eV": -4.0, "upper_mark_eV": -0.2}, "La 4f": {"electrons_per_atom": 0.2, "centre_eV": -1.95, "lower_mark_eV": -4.1, "upper_mark_eV": -0.2}, "Ag 4d": {"electrons_per_atom": 9.7, "centre_eV": -5.0, "lower_mark_eV": -5.1, "upper_mark_eV": -4.9}, "N 2p": {"electrons_per_atom": 3.9, "centre_eV": -2.96, "lower_mark_eV": -3.8, "upper_mark_eV": -2.1}}, "states_at_the_fermi_level_per_eV_per_atom": 0.62, "mean_states_per_eV_per_atom_in_ranges_from_the_fermi_level": {"−1.5 to 0 eV": 0.66, "−0.3 to 0 eV": 0.85, "0 to 0.3 eV": 0.62, "0 to 1.5 eV": 0.92}, "shares_at_the_fermi_level_percent": {"La 5d": 76, "La 4f": 5, "Ag 4d": 2, "N 2p": 2, "the rest": 15}, "states_at_the_fermi_level_per_eV_per_atom_of_its_element": {"La 5d": 0.79, "La 4f": 0.054, "Ag 4d": 0.074, "N 2p": 0.047}}, "structure": {"cell": {"a": 7.242, "b": 10.09, "c": 7.047}, "sites": [["La", "4c", 0.0205, 0.25, 0.0902], ["La", "8d", 0.2203, 0.0443, 0.7123], ["Ag", "4c", 0.4596, 0.25, 0.9803], ["N", "4a", 0, 0, 0]], "relaxed_in": "r²SCAN+rVV10", "starting_structure": "a guess, made by putting other elements into another crystal's structure, and relaxing or resizing it with learned potentials"}, "ground_state": {"method": "r²SCAN+rVV10", "program": "our DFT code", "energy_above_hull_meV_per_atom": 0, "magnetic_order": "none"}, "notes_on_the_results": {"notes": ["Within 1.5 eV of the Fermi level the density of states, per eV and atom and averaged over about 0.1 eV, is highest (1.46) at the upper end of that range. Within 1.5 eV of the Fermi level it is lowest (0.12) at the lower end of that range.", "The remaining notes are on the crystal's structure and ground state.", "Learned potentials relaxed some other structures of this formula and put them higher, and DFT didn't calculate them, so one may still be lower."]}, "run_times": {"this_property": ["Our DFT code, r²SCAN+rVV10 single point with density of states (20 atoms, 100 k-points, 630-point k-mesh for the density of states): 2.4 min on 16 vCPUs (Intel Xeon)."]}}